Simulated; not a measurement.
{"material": "Fm-3m LuS(100) on Pbam Bi₂Al₄O₉(010)", "family": "metals on semiconductors and insulators", "design": {"substrate": "Bi2Al4O9", "film": "LuS", "fit": 1}, "method": "One abrupt interface between two stoichiometric slabs in vacuum, at 0 K, with the film strained to the substrate. Indices are on the axes of each space group's standard setting. Each crystal was relaxed beforehand in r²SCAN+rVV10 in VASP. The learned potential PET-MAD ranked its faces and endings, and with D3 chose the arrangement, and but for magnetic metals and some other magnets set the film's thinning and inner displacements and each slab's far face, which DFT holds as they are. r²SCAN+rVV10 in our DFT code (PAW, 480 eV, dipole correction) relaxed up to 6 Å on each side of the interface, and the same atoms of each slab alone, for up to three pairs of endings. The values are those of the pair with the highest work of separation less the cost of its two cuts, which is the potential's less what the bare slabs gain in DFT. Band edges are those of the unstrained bulk crystals in HSE06, plus any spin–orbit shift from r²SCAN in VASP, lined up by the atoms' potentials in each slab's middle, and followed to the interface along any field there.", "check_against_measurements": {"summary": "The barriers were compared with published measurements on 249 pairs, whatever face was measured and with a pair's two barriers related by its measured gap, and were 0.45 eV off for electrons and 0.53 for holes (root mean square), with the largest misses on wide gaps. Their differences between two substrates under one metal beat predicting none, though for electrons only narrowly without the gaps of over 5 eV, but those between two metals on one substrate didn't: they were 0.44 eV off against 0.38, though 70% of those measured at 0.2 eV or more had the right sign. The works were compared with those of 62 pairs, mostly from liquid drops on ceramics or glass and then raised by 28% (the median by which the solid metals' calculated surface energies exceed their liquids' measured surface tensions), and were 0.76 J/m² too high on average, most of all on nitrides, SiC and diamond, and their differences were worse than predicting none (1.04 against 0.54 J/m²). The dipole is unchecked. Where two metals' barriers were calculated to differ by 0.65 eV or more, the measured difference was typically a third of that, so a ranking of metals is the calculation's, and may not hold in real contacts. The 25 electron barriers that were calculated at 0.6 eV or less, with 1.5 eV or more for holes, were 0.5 eV too low on average. About a fifth of the library was added after this comparison: most of its magnets, ordered alloys and semimetals, every crystal of over 24 atoms, and those with Pr, Nd or a noble gas. Eleven electron barriers with those metals, seven of them Cr's, were then 0.77 eV off, or 0.43 without Cr on BN, which was 2.2 eV too low. Three more were stopped unfinished.", "properties": {"electron barrier": {"bar": "missed, with an error in a change of substrate of 0.63 eV, against a bar of 0.40 and 1.31 for predicting no change", "least_change_taken_as_resolved": "0.65 eV"}, "hole barrier": {"bar": "missed, with an error in a change of substrate of 0.80 eV, against a bar of 0.40 and 1.71 for predicting no change", "least_change_taken_as_resolved": "0.8 eV"}}, "failed": {"a barrier's change between two metals on one substrate": "an error of 0.44 eV, against a bar of 0.40 and 0.38 for predicting no change", "work of separation": "an error in a change of 1.04 J/m², against a bar of 0.45 and 0.54 for predicting no change"}}, "known_limit": "Against measurements of liquid metals on crystals with a gap, this method's works of separation did worse than predicting no change. They are those of ideal, clean faces, and can be many times the measured ones, above all on diamond, SiC and nitrides. Where our DFT code holds a lanthanide's 4f shell in the core, it uses pslibrary's PAW files with an added f projector. That projector was set by agreement with VASP, so a repeat in VASP isn't wholly independent.", "warnings": ["The 4f electrons of Lu are held in the core, as for a trivalent atom, by pslibrary's PAW files with an added f projector that was set by agreement with VASP.", "Only those faces of Bi₂Al₄O₉ that have small cells were tried, so it may have one of lower energy.", "Nothing tests how far the two crystals would react in time, or whether this interface could be grown. Other faces, endings or oxygen contents can give very different values."], "caution": "Some of these results are doubtful; see the notes after them.", "substrate": {"formula": "Bi2Al4O9", "space_group": "Pbam", "lattice_lengths_A": [7.695, 8.102, 5.677], "face": "(010)", "cells_in_the_ending": 1, "outer_planes_before_relaxing": "Bi, O₂ at 0.3 Å, Al at 1.4 Å, O₂ at 2.1 Å", "on_the_relaxed_bare_face": "each element's outermost atom lies at a depth of 0.0 Å for Bi, 0.3 Å for O and 1.5 Å for Al", "hse06_gap_eV": 3.86, "r2scan_rvv10_gap_without_spin_orbit_coupling_eV": 3.17, "spin_orbit_coupling_included": true, "bare_ionisation_energy_eV": 6.43, "bare_electron_affinity_eV": 2.57}, "film": {"formula": "LuS", "space_group": "Fm-3m", "lattice_lengths_A": [5.339, 5.339, 5.339], "face": "(100)", "cells_in_the_ending": 1, "outer_planes_before_relaxing": "LuS, LuS at 2.7 Å", "on_the_relaxed_bare_face": "each element's outermost atom lies at a depth of 0.0 Å for S and 0.4 Å for Lu", "note": "The lattice lengths are the unstrained crystal's, and the bare levels the strained film's.", "bare_work_function_eV": 2.49}, "fit": "6 cells of LuS(100) on 2 of Bi₂Al₄O₉(010), with [011] along [100], in 87.4 Å² and 210 atoms; the film is strained by +1.9% and +0.2% in the plane and +0.0% along its normal", "values": {"electron_barrier_eV": 1.12, "hole_barrier_eV": 2.74, "work_of_separation_J_per_m2": 1.87, "shortest_distance_across_A": 1.94, "interface_dipole_eV": -1.2}, "standard_errors": {}, "definitions": {"electron_barrier_eV": "The substrate's conduction edge less the Fermi level.", "hole_barrier_eV": "The Fermi level less the substrate's valence edge.", "work_of_separation_J_per_m2": "The energy to part the interface into two relaxed slabs, with the film still strained.", "shortest_distance_across_A": "The shortest distance between an atom of the substrate and one of the film.", "interface_dipole_eV": "How far joining raises the film's levels against the substrate's, from where a common vacuum level puts them."}, "search": ["the learned potential PET-MAD, with D3's dispersion, relaxed 32 placings, and has a work of separation of 1.27 J/m² for this one", "Bi₂Al₄O₉ ends, before relaxing and in one cell of its face, in Bi, O₂ at 0.3 Å, Al at 1.4 Å, O₂ at 2.1 Å", "LuS ends, before relaxing and in one cell of its face, in LuS, LuS at 2.7 Å"], "other_endings": [], "bonding": "shortest distance across 1.94 Å (Lu–O, the film's atom first); contacts within 1.17 times their covalent radii and 0.7 Å of both atoms' shortest: Lu–O 8.0 per nm² at 1.94–2.12 Å, S–Bi 2.3 per nm² at 2.75–2.81 Å, Lu–Bi 4.6 per nm² at 3.05–3.26 Å", "structure": {"cell_A": [[0.0, 7.695, 0.0], [-11.353, 0.0, 0.0], [0.0, 0.0, 48.0]], "symbols": "Bi O O Al O O Al Al O O O Al Bi O O O O Bi Al O O Al Al O O O Al Bi O O O O Bi Al O O Al Al O O O Al Bi O O O O Bi Al O O Al Al O O O Al Bi O O O O Bi Al O O Al Al O O O Al O O Bi Bi O O Al O O Al Al O O O Al Bi O O O O Bi Al O O Al Al O O O Al Bi O O O O Bi Al O O Al Al O O O Al Bi O O O O Bi Al O O Al Al O O O Al Bi O O O O Bi Al O O Al Al O O O Al O O Bi Lu S Lu S Lu S Lu S Lu S Lu S Lu S Lu S Lu S Lu S Lu S Lu S Lu S Lu S Lu S Lu S Lu S Lu S Lu S Lu S Lu S Lu S Lu S Lu S Lu S Lu S Lu S Lu S Lu S Lu S", "substrate_atoms": 150, "positions_from_the_learned_potential_A": [[-5.78, 1.95, 6.56], [-4.01, 2.85, 6.81], [-1.24, 3.17, 7.73], [-2.86, 2.62, 8.09], [-2.79, 0.83, 8.38], [-5.61, 0.73, 8.32], [-1.41, 7.64, 9.25], [-4.19, 7.62, 9.24], [-3.33, 3.44, 9.56], [-5.65, 6.53, 9.71], [-2.81, 6.43, 9.62], [-2.91, 4.88, 10.46], [-5.55, 2.69, 10.45], [-4.23, 0.92, 10.8], [-1.41, 0.93, 10.79], [-1.45, 4.78, 11.49], [-4.29, 4.86, 11.58], [-5.74, 6.42, 11.85], [-2.81, 1.15, 11.87], [-2.85, 2.78, 12.5], [-5.68, 2.75, 12.64], [-4.2, 3.85, 13.19], [-1.48, 3.85, 13.19], [-2.84, 0.0, 13.19], [-5.68, 4.95, 13.74], [-2.84, 4.91, 13.9], [-2.84, 6.55, 14.5], [-5.68, 1.28, 14.53], [-4.26, 2.87, 14.86], [-1.42, 2.87, 14.86], [-1.42, 6.72, 15.57], [-4.26, 6.72, 15.57], [-5.68, 5.13, 15.9], [-2.84, 2.7, 15.93], [-2.84, 1.06, 16.53], [-5.68, 1.1, 16.69], [-1.48, 0.0, 17.24], [-4.2, 0.0, 17.24], [-2.84, 3.85, 17.24], [-5.68, 6.59, 17.79], [-2.84, 6.64, 17.95], [-2.84, 4.99, 18.55], [-5.68, 2.56, 18.58], [-4.26, 0.97, 18.91], [-1.42, 0.97, 18.91], [-1.42, 4.82, 19.62], [-4.26, 4.82, 19.62], [-5.68, 6.41, 19.95], [-2.84, 1.14, 19.98], [-2.84, 2.79, 20.59], [-5.68, 2.75, 20.74], [-4.2, 3.85, 21.29], [-1.48, 3.85, 21.29], [-2.84, 0.0, 21.29], [-5.67, 4.93, 21.89], [-2.83, 4.9, 21.98], [-2.83, 6.53, 22.58], [-5.69, 1.35, 22.68], [-4.24, 2.92, 23.02], [-1.4, 2.82, 22.9], [-1.42, 6.72, 23.67], [-4.24, 6.71, 23.68], [-5.67, 5.06, 24.03], [-2.76, 2.78, 24.03], [-2.84, 1.2, 24.84], [-5.68, 1.16, 24.8], [-1.45, 0.01, 25.22], [-4.23, 0.01, 25.23], [-2.34, 4.21, 24.93], [-5.7, 6.83, 26.01], [-2.84, 6.8, 26.09], [-2.81, 5.02, 26.41], [-1.72, 4.66, 27.72], [-4.37, 4.33, 26.81], [-6.01, 7.41, 28.22], [-0.1, 1.95, 6.56], [-9.68, 2.85, 6.81], [-6.92, 3.17, 7.73], [-8.54, 2.62, 8.09], [-8.47, 0.83, 8.38], [-11.28, 0.73, 8.32], [-7.09, 7.64, 9.25], [-9.86, 7.62, 9.24], [-9.0, 3.44, 9.56], [-11.33, 6.53, 9.71], [-8.49, 6.43, 9.62], [-8.59, 4.88, 10.46], [-11.23, 2.69, 10.45], [-9.91, 0.92, 10.8], [-7.08, 0.93, 10.79], [-7.12, 4.78, 11.49], [-9.97, 4.86, 11.58], [-0.06, 6.42, 11.85], [-8.49, 1.15, 11.87], [-8.52, 2.78, 12.5], [0.0, 2.75, 12.64], [-9.88, 3.85, 13.19], [-7.15, 3.85, 13.19], [-8.51, 0.0, 13.19], [0.0, 4.95, 13.74], [-8.51, 4.91, 13.9], [-8.51, 6.55, 14.5], [0.0, 1.28, 14.53], [-9.93, 2.87, 14.86], [-7.1, 2.87, 14.86], [-7.1, 6.72, 15.57], [-9.93, 6.72, 15.57], [0.0, 5.13, 15.9], [-8.51, 2.7, 15.93], [-8.51, 1.06, 16.53], [0.0, 1.1, 16.69], [-7.15, 0.0, 17.24], [-9.88, 0.0, 17.24], [-8.51, 3.85, 17.24], [0.0, 6.59, 17.79], [-8.51, 6.64, 17.95], [-8.51, 4.99, 18.55], [0.0, 2.56, 18.58], [-9.93, 0.97, 18.91], [-7.1, 0.97, 18.91], [-7.1, 4.82, 19.62], [-9.93, 4.82, 19.62], [0.0, 6.41, 19.95], [-8.51, 1.14, 19.98], [-8.51, 2.79, 20.59], [0.0, 2.75, 20.74], [-9.88, 3.85, 21.29], [-7.15, 3.85, 21.29], [-8.51, 0.0, 21.29], [-0.02, 4.92, 21.9], [-8.52, 4.89, 21.98], [-8.53, 6.52, 22.57], [-11.31, 1.26, 22.59], [-9.93, 2.87, 22.97], [-7.13, 2.93, 23.04], [-7.12, 6.7, 23.65], [-9.94, 6.7, 23.63], [-0.11, 4.94, 24.04], [-8.57, 2.78, 24.13], [-8.51, 1.14, 24.83], [-11.35, 1.12, 24.75], [-7.12, 7.67, 25.2], [-9.9, 7.66, 25.13], [-8.77, 4.0, 25.36], [-11.31, 6.86, 26.11], [-8.53, 6.71, 26.08], [-8.68, 5.05, 26.71], [-7.47, 4.45, 27.95], [-9.95, 5.19, 28.16], [-10.64, 7.45, 28.1], [-0.7, 4.73, 41.14], [-10.16, 6.65, 41.44], [-10.16, 6.65, 38.64], [-0.7, 4.73, 38.58], [-0.7, 4.73, 35.94], [-10.16, 6.65, 35.94], [-10.15, 6.66, 33.38], [-0.7, 4.72, 33.24], [-0.64, 4.85, 29.28], [-10.09, 6.63, 30.82], [-8.27, 4.73, 41.14], [-6.38, 6.65, 41.44], [-6.38, 6.65, 38.64], [-8.27, 4.73, 38.58], [-8.27, 4.73, 35.94], [-6.38, 6.65, 35.94], [-6.39, 6.65, 33.34], [-8.29, 4.71, 33.23], [-8.47, 4.74, 29.78], [-6.51, 6.52, 30.8], [-4.49, 4.73, 41.14], [-2.59, 6.65, 41.44], [-2.6, 6.65, 38.64], [-4.49, 4.73, 38.58], [-4.49, 4.73, 35.94], [-2.6, 6.65, 35.94], [-2.6, 6.62, 33.26], [-4.49, 4.72, 33.24], [-5.44, 4.49, 28.42], [-2.57, 6.61, 30.6], [-0.7, 0.88, 41.14], [-10.16, 2.8, 41.44], [-10.16, 2.81, 38.64], [-0.7, 0.88, 38.58], [-0.7, 0.88, 35.94], [-10.16, 2.81, 35.94], [-10.17, 2.82, 33.25], [-0.7, 0.88, 33.24], [-0.77, 0.78, 30.57], [-10.2, 2.78, 30.46], [-8.27, 0.88, 41.14], [-6.38, 2.8, 41.44], [-6.38, 2.81, 38.64], [-8.27, 0.88, 38.58], [-8.27, 0.88, 35.94], [-6.38, 2.81, 35.94], [-6.38, 2.83, 33.25], [-8.27, 0.91, 33.18], [-8.23, 0.82, 30.28], [-6.42, 2.82, 30.56], [-4.49, 0.88, 41.14], [-2.59, 2.8, 41.44], [-2.6, 2.81, 38.64], [-4.49, 0.88, 38.58], [-4.49, 0.88, 35.94], [-2.6, 2.81, 35.94], [-2.59, 2.83, 33.22], [-4.49, 0.88, 33.22], [-4.42, 0.85, 30.52], [-2.54, 2.73, 30.49]], "relaxed_positions_A": [[-5.78, 1.95, 6.56], [-4.01, 2.85, 6.81], [-1.24, 3.17, 7.73], [-2.86, 2.62, 8.09], [-2.79, 0.83, 8.38], [-5.61, 0.73, 8.32], [-1.41, 7.64, 9.25], [-4.19, 7.62, 9.24], [-3.33, 3.44, 9.56], [-5.65, 6.53, 9.71], [-2.81, 6.43, 9.62], [-2.91, 4.88, 10.46], [-5.55, 2.69, 10.45], [-4.23, 0.92, 10.8], [-1.41, 0.93, 10.79], [-1.45, 4.78, 11.49], [-4.29, 4.86, 11.58], [-5.74, 6.42, 11.85], [-2.81, 1.15, 11.87], [-2.85, 2.78, 12.5], [-5.68, 2.75, 12.64], [-4.2, 3.85, 13.19], [-1.48, 3.85, 13.19], [-2.84, 0.0, 13.19], [-5.68, 4.95, 13.74], [-2.84, 4.91, 13.9], [-2.84, 6.55, 14.5], [-5.68, 1.28, 14.53], [-4.26, 2.87, 14.86], [-1.42, 2.87, 14.86], [-1.42, 6.72, 15.57], [-4.26, 6.72, 15.57], [-5.68, 5.13, 15.9], [-2.84, 2.7, 15.93], [-2.84, 1.06, 16.53], [-5.68, 1.1, 16.69], [-1.48, 0.0, 17.24], [-4.2, 0.0, 17.24], [-2.84, 3.85, 17.24], [-5.68, 6.59, 17.79], [-2.84, 6.64, 17.95], [-2.84, 4.99, 18.55], [-5.68, 2.56, 18.58], [-4.26, 0.97, 18.91], [-1.42, 0.97, 18.91], [-1.42, 4.82, 19.62], [-4.26, 4.82, 19.62], [-5.68, 6.41, 19.95], [-2.84, 1.14, 19.98], [-2.84, 2.79, 20.59], [-5.68, 2.75, 20.74], [-4.2, 3.85, 21.29], [-1.48, 3.85, 21.29], [-2.84, 0.0, 21.29], [-5.67, 4.94, 21.88], [-2.83, 4.91, 21.97], [-2.83, 6.54, 22.58], [-5.65, 1.35, 22.69], [-4.22, 2.94, 23.01], [-1.39, 2.82, 22.91], [-1.41, 6.76, 23.65], [-4.23, 6.73, 23.67], [-5.69, 5.1, 24.06], [-2.75, 2.81, 24.04], [-2.83, 1.22, 24.84], [-5.67, 1.2, 24.82], [-1.45, 0.01, 25.23], [-4.23, 0.03, 25.23], [-2.3, 4.25, 24.93], [-5.69, 6.81, 25.93], [-2.84, 6.83, 26.09], [-2.79, 5.03, 26.44], [-1.66, 4.88, 27.73], [-4.36, 4.33, 26.74], [-6.01, 7.22, 28.19], [-0.1, 1.95, 6.56], [-9.68, 2.85, 6.81], [-6.92, 3.17, 7.73], [-8.54, 2.62, 8.09], [-8.47, 0.83, 8.38], [-11.28, 0.73, 8.32], [-7.09, 7.64, 9.25], [-9.86, 7.62, 9.24], [-9.0, 3.44, 9.56], [-11.33, 6.53, 9.71], [-8.49, 6.43, 9.62], [-8.59, 4.88, 10.46], [-11.23, 2.69, 10.45], [-9.91, 0.92, 10.8], [-7.08, 0.93, 10.79], [-7.12, 4.78, 11.49], [-9.97, 4.86, 11.58], [-0.06, 6.42, 11.85], [-8.49, 1.15, 11.87], [-8.52, 2.78, 12.5], [0.0, 2.75, 12.64], [-9.88, 3.85, 13.19], [-7.15, 3.85, 13.19], [-8.51, 0.0, 13.19], [0.0, 4.95, 13.74], [-8.51, 4.91, 13.9], [-8.51, 6.55, 14.5], [0.0, 1.28, 14.53], [-9.93, 2.87, 14.86], [-7.1, 2.87, 14.86], [-7.1, 6.72, 15.57], [-9.93, 6.72, 15.57], [0.0, 5.13, 15.9], [-8.51, 2.7, 15.93], [-8.51, 1.06, 16.53], [0.0, 1.1, 16.69], [-7.15, 0.0, 17.24], [-9.88, 0.0, 17.24], [-8.51, 3.85, 17.24], [0.0, 6.59, 17.79], [-8.51, 6.64, 17.95], [-8.51, 4.99, 18.55], [0.0, 2.56, 18.58], [-9.93, 0.97, 18.91], [-7.1, 0.97, 18.91], [-7.1, 4.82, 19.62], [-9.93, 4.82, 19.62], [0.0, 6.41, 19.95], [-8.51, 1.14, 19.98], [-8.51, 2.79, 20.59], [0.0, 2.75, 20.74], [-9.88, 3.85, 21.29], [-7.15, 3.85, 21.29], [-8.51, 0.0, 21.29], [-0.02, 4.93, 21.89], [-8.52, 4.9, 21.97], [-8.54, 6.53, 22.59], [-11.29, 1.27, 22.67], [-9.91, 2.88, 22.99], [-7.1, 2.89, 22.98], [-7.1, 6.74, 23.62], [-9.94, 6.73, 23.66], [-0.11, 4.99, 24.06], [-8.51, 2.78, 24.09], [-8.52, 1.16, 24.82], [-11.33, 1.13, 24.88], [-7.12, 7.71, 25.19], [-9.89, 7.63, 25.23], [-8.51, 4.08, 25.22], [-11.36, 6.73, 26.05], [-8.47, 6.74, 26.06], [-8.47, 5.04, 26.65], [-7.31, 4.33, 27.88], [-9.72, 5.1, 27.94], [-10.79, 9.59, 27.94], [-0.86, 4.72, 41.09], [-10.32, 6.65, 41.4], [-10.33, 6.65, 38.59], [-0.87, 4.73, 38.54], [-0.87, 4.72, 35.9], [-10.33, 6.65, 35.9], [-10.35, 6.63, 33.21], [-0.86, 4.72, 33.22], [-0.18, 6.11, 28.05], [-10.29, 6.67, 30.61], [-8.43, 4.72, 41.09], [-6.54, 6.65, 41.4], [-6.54, 6.65, 38.59], [-8.44, 4.73, 38.54], [-8.44, 4.72, 35.9], [-6.54, 6.65, 35.9], [-6.55, 6.61, 33.3], [-8.45, 4.72, 33.23], [-8.53, 4.7, 29.57], [-6.71, 6.63, 30.79], [-4.65, 4.72, 41.09], [-2.76, 6.65, 41.4], [-2.76, 6.65, 38.59], [-4.65, 4.73, 38.54], [-4.65, 4.72, 35.9], [-2.76, 6.65, 35.9], [-2.71, 6.63, 33.14], [-4.65, 4.73, 33.23], [-5.32, 4.24, 28.42], [-2.67, 6.76, 30.54], [-0.86, 0.88, 41.09], [-10.32, 2.8, 41.4], [-10.33, 2.8, 38.59], [-0.87, 0.88, 38.54], [-0.87, 0.88, 35.9], [-10.33, 2.8, 35.9], [-10.36, 2.81, 33.19], [-0.86, 0.89, 33.21], [-0.93, 0.99, 30.54], [-10.2, 2.77, 30.54], [-8.43, 0.88, 41.09], [-6.54, 2.8, 41.4], [-6.54, 2.8, 38.59], [-8.44, 0.88, 38.54], [-8.44, 0.88, 35.9], [-6.54, 2.8, 35.9], [-6.54, 2.83, 33.2], [-8.45, 0.89, 33.2], [-8.45, 0.81, 29.93], [-6.62, 2.74, 30.56], [-4.65, 0.88, 41.09], [-2.76, 2.8, 41.4], [-2.76, 2.8, 38.59], [-4.65, 0.88, 38.54], [-4.65, 0.88, 35.9], [-2.76, 2.8, 35.9], [-2.76, 2.84, 33.13], [-4.66, 0.88, 33.22], [-4.59, 0.81, 30.57], [-2.88, 2.74, 30.51]], "largest_force_eV_per_A": 0.231}, "notes_on_the_results": {"warnings": ["The joined cell has rearranged, moving an atom of Bi in Bi₂Al₄O₉ by 3.2 Å and an atom of Lu in LuS by 2.9 Å, and another search could end elsewhere.", "The crystals have begun to react or mix, and the values include that. These atoms have lost at least half of their shortest bonds to their own crystal, and are bonded to the other: 2 Bi of Bi₂Al₄O₉ (from O to S) and 2 Lu of LuS (from S to O).", "Relaxation hadn't settled in the joined cell (0.23 eV/Å)."]}, "run_times": ["structure search with the learned potential PET-MAD and D3 (210 atoms): 652 s on 16 vCPUs (Intel Xeon).", "r²SCAN+rVV10 potentials and edges of a bulk crystal in our DFT code (30 atoms): 7 s on 16 vCPUs (AMD EPYC).", "HSE06 band edges of a bulk crystal in our DFT code (30 atoms): 16 s on 60 vCPUs (AMD EPYC).", "r²SCAN+rVV10 relaxation of a slab in our DFT code, 4 runs (60 to 210 atoms): 218 to 11,857 s each on 16 vCPUs (Intel Xeon).", "r²SCAN+rVV10 single point of a slab in our DFT code (210 atoms): 1,627 s on 60 vCPUs (Intel Xeon).", "r²SCAN+rVV10 relaxation of a slab in our DFT code (150 atoms): 96 s on 16 vCPUs (Intel Xeon).", "r²SCAN+rVV10 single point of a slab in our DFT code (150 atoms): 234 s on 16 vCPUs (Intel Xeon).", "r²SCAN+rVV10 single point of a slab in our DFT code (60 atoms): 207 s on 16 vCPUs (Intel Xeon)."]}